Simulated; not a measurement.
{"property": "local vibrational modes of a defect", "host": "α-Al₂O₃", "formula": "Al2O3", "defect": "N on a site of O paired with an interstitial Cu", "symbol": "N_O–Cu_i", "charge": "0", "space_group_of_the_host": "R-3c", "series": ["Local modes of N on a site of O paired with another defect, in α-Al₂O₃", "Local modes of N_O–Cu_i in α-Al₂O₃, by charge", "Local modes of N_O–Cu_i(0) across hosts"], "method": "Every value is calculated by DFT, and not measured, in the plane-wave PAW program VASP 6.6.1, and is in the meta-GGA r²SCAN unless it's under another method's name. The cell has 80 sites, on the lattice of r²SCAN in our DFT code, with one mean-value k-point, a cutoff of 500 eV and the PAW files Al, Cu_GW, N_GW_new and O_GW_new. Each run began with a rough one in PBEsol. The form and spin that it starts from were the lowest at this charge in HSE06, in a search of many sites, shapes and spins in our DFT code, on an earlier build, in which this charge is stable for some Fermi levels. That leaves out states whose carrier spreads into the host's bands. Such a search misses a lower form in about 4% of cases. r²SCAN relaxed that start, and moved the light atom (N#1) by ±0.02 Å along three axes. The other force constants began as the perfect supercell's in r²SCAN, with guessed springs for new bonds. Those that a local mode needs were then calculated, by further moves along it, until at least 95% of it lay along calculated moves. That analysis is by our own code. To compare methods, the screened hybrid HSE06 and the GGAs PBEsol and RPBE were each set to relax the defect in that cell, and to move it there along the highest of those modes, up to three (only the highest of a degenerate set), allowing for a small change in their shape. All keep that one lattice. Each method's own would change its values. There is no dispersion term, spin–orbit coupling, temperature or zero-point expansion of the lattice.", "lab_check": "For modes of heavier atoms, r²SCAN passed a check against 45 measured lines in semiconductors, with none in an oxide. It found no mode for one. Its harmonic values of the rest were 2.0% off on average and 9% at worst, and its changes between defects in one host were 8% off, with the right sign in 269 of the 270 that were over 3%. HSE06 was about 2% off, and PBEsol and RPBE 3 to 4% too low. Over both H and heavier atoms, 45 isotope shifts were 4.6% off. Most of the measured lines were read in abstracts, reviews and tables, and no mode in a gap of the host's bands was among them.", "known_error": "In 95 defects in oxides, nitrides and other crystals with wide gaps, a cell of about twice this size changed local modes by 0.5% on average and 2.6% at most, but for one that relaxed otherwise. A 2×2×2 k-mesh changed those of about 120 defects by 0.2% on average and 3% at most. Harder PAW files at 950 eV changed 115 defects' modes by 0.5% on average and 7% at most. Moving every atom changed three defects' by at most 0.2%. A mode near a band's edge can count as local in one cell and not in another, and one can be missed if it's weakly localised, above all in a gap, or if it lies mostly on a displaced neighbour. Under 1,000 cm⁻¹ HSE06's values, which come from its forces, are now and then rough. ", "definitions": "A local mode here lies outside the perfect crystal's phonon bands (over 1% above their top, or in a gap and 2.5% clear of them), and has at least 30% of its kinetic energy on the light atoms and their neighbours. The defect's other atoms may have modes of their own, which are given apart, and only where they were calculated and lie over 2% above the bands. The point group is that of the atoms within about 3 Å of the defect, to 0.05 Å. Modes that it makes degenerate are given as one, at their mean, since the cell's shape and its k-points can split them, and can lower the point group too. Wavenumbers are harmonic unless they're called anharmonic, and are for each element's commonest isotope. Whether a mode shows in infrared absorption or Raman scattering isn't calculated. A light atom's force constants and own wavenumbers are with every other atom held, along its three principal axes, and aren't lines of a spectrum. Its quartiles are those of the wavenumbers among which its kinetic energy along that axis is shared once all atoms move. Inside the host's bands these are rough, since they rest mostly on the perfect crystal's force constants, and are no sharp lines. A small v is a vacancy.", "structure_in_r²SCAN": {"shape": "One Cu lies between the sites, with 1 N at 1.91 Å, 5 O at 2.01 to 2.19 Å and 2 Al at 2.16 to 2.19 Å. One N lies on a 4-fold site of O, with 4 Al at 1.85 to 1.97 Å and 1 Cu at 1.91 Å. Those two atoms are 1.91 Å apart.", "point_group": "C1", "atoms_Å": {"N#1": "0.000 0.000 0.000", "Al#2": "-1.642 -0.102 0.848", "Al#3": "0.741 1.208 -1.242", "Cu#4": "0.625 -1.399 1.147", "Al#5": "0.755 -1.466 -1.010", "Al#6": "0.734 1.231 1.353"}, "largest_force_left_eV/Å": 0.01}, "electrons_in_r²SCAN": {"net_spin_μB": 0, "least_gap_within_one_spin_at_the_k_point_eV": 4.31, "energies_of_other_net_spins_above_it_unrelaxed_eV": {"2 μB": 4.77}}, "top_of_the_host's_phonon_bands_in_r²SCAN": "877 cm⁻¹, from the force constants of a perfect cell of 190 sites. Those lack the long-range field of the longest longitudinal optical waves, which may lie higher, or in a gap. Without that field a gap among the optical bands can also close, and a mode in it then isn't listed.", "local_modes": [{"r²SCAN_wavenumber_cm⁻¹": 896, "degeneracy": 1, "lies": "2% above the host's phonon bands, but so near them that the longest longitudinal optical waves, which the cell lacks, may reach it", "shares_of_its_kinetic_energy": {"N#1": 0.62, "Al#2": 0.05, "Al#3": 0.04}, "moves_for_a_longest_of_1": {"N#1": "-0.53 -0.49 0.69", "Al#2": "0.16 0.03 -0.12", "Al#3": "0.09 0.10 -0.11", "Al#5": "0.03 0.03 -0.08", "Al#6": "0.03 0.03 -0.06"}, "changes_of_bonds_with_those_moves": {"N#1–Al#2": -1.01, "N#1–Al#3": 1.15, "N#1–Cu#4": -0.64, "N#1–Al#5": 0.22}, "direction_of_N#1's_move": "46° from the c axis", "isotopes_in_r²SCAN": [{"change": "¹⁵N in place of ¹⁴N at N#1", "no_value": "It then mixes with other modes, or no longer counts as local."}], "by_method_cm⁻¹": {"r²SCAN": 896, "HSE06": 895, "PBEsol": 881, "RPBE": 892}, "methods'_range_as_%_of_their_mean": 1.6}], "light_atoms_in_r²SCAN": [{"atom": "N#1", "neighbours_Å": {"Al#2": 1.851, "Al#3": 1.885, "Cu#4": 1.914, "Al#5": 1.934, "Al#6": 1.971}, "principal_axes": [{"axis": "0.51 0.52 -0.68", "force_constant_eV/Å²": 33.6, "own_wavenumber_cm⁻¹": 808, "quartiles_cm⁻¹": [780, 900, 900]}, {"axis": "0.61 -0.78 -0.15", "force_constant_eV/Å²": 26.6, "own_wavenumber_cm⁻¹": 719, "quartiles_cm⁻¹": [610, 770, 800]}, {"axis": "0.61 0.34 0.71", "force_constant_eV/Å²": 18.0, "own_wavenumber_cm⁻¹": 590, "quartiles_cm⁻¹": [480, 570, 670]}]}], "bonds_by_method_Å": {"mean from N#1 to Al#2 and Al#3": {"r²SCAN": 1.868, "HSE06": 1.866, "PBEsol": 1.869, "RPBE": 1.865}}, "host_crystal": {"primitive_cell_Å": ["-4.7596 0.0000 0.0000", "2.3798 -4.1219 0.0000", "-2.3798 1.3740 4.3321"], "supercell_matrices": {"80 sites": [[-2, -2, 0], [-2, 0, 0], [0, 0, -2]]}}, "run_times": ["r²SCAN relaxation, force constants and local modes, in VASP, in the small cell (81 atoms): 2,768 s on 16 vCPUs (AMD EPYC).", "HSE06 relaxation and displacements, in VASP, in the small cell (81 atoms): 1,484 s on 16 vCPUs (Intel Xeon).", "PBEsol relaxation and displacements, in VASP, in the small cell (81 atoms): 473 s on 16 vCPUs (AMD EPYC).", "RPBE relaxation and displacements, in VASP, in the small cell (81 atoms): 414 s on 16 vCPUs (AMD EPYC).", "r²SCAN single point at another spin, in VASP, in the small cell (81 atoms): 200 s on 16 vCPUs (AMD EPYC)."]}